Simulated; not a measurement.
{"series": "Guests on Al's site in Ga3AlAs4 (P-43m)", "what_changes": "the guest", "about": "These values are gathered from the members' own records, and the series may have further members that aren't given here. A pair of members is compared in the methods that have both. The methods disagree on it if two put it in opposite orders, each by more than any stated margin, and it's otherwise too close to tell if one is within that margin. Signs are counted likewise. A percentage is null where the mean size is within the margin. Agreement between methods doesn't show that they're right.", "quantities": [{"quantity": "the donor level, at which it stops being positive, in eV below the conduction-band bottom", "methods_and_checks": ["Each member is one guest atom in a supercell at one k-point, corrected for the cell's size, and usually by a larger cell in r²SCAN, which in narrow gaps has four. With VASP its structures were searched for in PBEsol and relaxed in r²SCAN, with rVV10 where that is named. The hybrids HSE06 and DD-RSH-CAM, in our DFT code, start mainly from those and from each other's, and r²SCAN's levels are set against HSE06's band edges, so the three aren't independent. Spin–orbit coupling is left out. Where an element has several sites, members may be on different ones. A value that isn't settled is left out, and the members' own records have further doubts. On 104 measured levels r²SCAN was 14% of the gap off on average, which passed our mark. It missed on 3d metals on a site and in Ge. On 105 measured levels HSE06 was 13% of the gap off on average, which passed our mark. It missed on 3d metals on a site, on interstitials and in Ge. On 98 measured levels DD-RSH-CAM was 16% of the gap off on average, which passed our mark. It missed on 3d metals on a site, on interstitials, in Ge, on single acceptors, on interstitial hydrogen and on 3d metals. The tests of the method as it's run here weren't blind: the calculation, and our rules for which values count, were refined after results on those cases had been seen, though nothing was fitted to them. In earlier blind tests against measurement, all three passed our mark on hydrogen and missed it on single donors, and r²SCAN passed it on 3d metals and missed it on single acceptors. A level in the gap is never negative, so the tally of signs says nothing here."], "members": [{"member": "Li", "note": "None is counted, though there may be one, in each method. It has no larger supercell."}, {"member": "Be", "note": "None was found in each method."}, {"member": "B", "note": "None was found in each method."}, {"member": "C", "r²SCAN": 0.52, "HSE06": 0.36, "DD-RSH-CAM": 0.63}, {"member": "Na", "note": "None was found in each method."}, {"member": "Mg", "note": "None was found in each method."}, {"member": "Si", "note": "A hydrogen-like model gives it in each method.", "r²SCAN": 0.01, "HSE06": 0.0, "DD-RSH-CAM": 0.0}, {"member": "P", "r²SCAN": 0.64, "HSE06": 0.67, "DD-RSH-CAM": 0.84}, {"member": "K", "r²SCAN": 1.49, "HSE06": 1.5, "DD-RSH-CAM": 1.66}, {"member": "Ca", "note": "None is counted, though there may be one, in each method."}, {"member": "Sc", "note": "None was found in each method."}, {"member": "Ti", "r²SCAN": 0.98, "HSE06": 1.27, "DD-RSH-CAM": 1.62}, {"member": "V", "note": "None was found in each method."}, {"member": "Cr", "r²SCAN": 1.25, "HSE06": 1.48, "DD-RSH-CAM": 1.85}, {"member": "Mn", "note": "None was found in each method. It has no larger supercell."}, {"member": "Fe", "note": "None was found in each method."}, {"member": "Co", "note": "None was found in r²SCAN. None is counted, though there may be one, in HSE06 and DD-RSH-CAM. It has no larger supercell."}, {"member": "Ni", "note": "None was found in each method."}, {"member": "Cu", "note": "None was found in each method."}, {"member": "Zn", "note": "None was found in each method."}, {"member": "Ge", "note": "A hydrogen-like model gives it in HSE06.", "r²SCAN": 0.05, "HSE06": 0.0, "DD-RSH-CAM": 0.14}, {"member": "Sr", "note": "None is counted, though there may be one, in r²SCAN. At a charge of +1 the larger supercell gave no usable energy for its lowest state.", "HSE06": 1.63, "DD-RSH-CAM": 1.78}, {"member": "Y", "note": "None was found in each method."}, {"member": "Nb", "r²SCAN": 1.25, "HSE06": 1.29, "DD-RSH-CAM": 1.51}, {"member": "Mo", "r²SCAN": 0.72, "HSE06": 0.78, "DD-RSH-CAM": 1.0}, {"member": "Ru", "r²SCAN": 0.84, "HSE06": 0.93, "DD-RSH-CAM": 1.15}, {"member": "Rh", "r²SCAN": 1.02, "HSE06": 1.13, "DD-RSH-CAM": 1.34}, {"member": "Pd", "r²SCAN": 1.37, "HSE06": 1.45, "DD-RSH-CAM": 1.63}, {"member": "Ag", "note": "None was found in each method."}, {"member": "Cd", "note": "None was found in each method."}, {"member": "In", "note": "None was found in each method."}, {"member": "Sn", "note": "A hydrogen-like model gives it in each method.", "r²SCAN": 0.01, "HSE06": 0.0, "DD-RSH-CAM": 0.0}, {"member": "Sb", "r²SCAN": 0.41, "HSE06": 0.35, "DD-RSH-CAM": 0.54}, {"member": "Ba", "r²SCAN": 1.37, "HSE06": 1.38, "DD-RSH-CAM": 1.55}, {"member": "Ce", "note": "None was found in HSE06 and DD-RSH-CAM.", "r²SCAN": 1.32}, {"member": "Gd", "note": "None was found in each method. Its 4f electrons are held in the core."}, {"member": "Er", "note": "None was found in each method. Its 4f electrons are held in the core."}, {"member": "Hf", "r²SCAN": 0.28, "HSE06": 0.27, "DD-RSH-CAM": 0.45}, {"member": "Ta", "r²SCAN": 1.01, "HSE06": 0.99, "DD-RSH-CAM": 1.2}, {"member": "W", "r²SCAN": 0.66, "HSE06": 0.65, "DD-RSH-CAM": 0.8}, {"member": "Re", "r²SCAN": 1.27, "HSE06": 1.3, "DD-RSH-CAM": 1.48}, {"member": "Pt", "r²SCAN": 1.22, "HSE06": 1.28, "DD-RSH-CAM": 1.46}, {"member": "Au", "note": "None was found in each method. It has no larger supercell."}, {"member": "Pb", "r²SCAN": 0.32, "HSE06": 0.21, "DD-RSH-CAM": 0.37}, {"member": "Bi", "r²SCAN": 0.77, "HSE06": 0.72, "DD-RSH-CAM": 0.88}], "agreement": {"margin": 0.05, "all methods": {"on_each_member's_sign": {"agree": 20, "disagree": 0, "too_close_to_tell": 3}, "on_each_pair's_order": {"agree": 222, "disagree": 8, "too_close_to_tell": 23}}, "HSE06 against r²SCAN": {"on_each_member's_sign": {"agree": 19, "disagree": 0, "too_close_to_tell": 3}, "on_each_pair's_order": {"agree": 206, "disagree": 1, "too_close_to_tell": 24}, "mean_difference": 0.025, "mean_absolute_difference_as_percent_of_the_mean_size": 8.8, "mean_absolute_difference_in_changes_between_members_as_percent_of_their_mean_size": 19.5}, "DD-RSH-CAM against r²SCAN": {"on_each_member's_sign": {"agree": 19, "disagree": 0, "too_close_to_tell": 3}, "on_each_pair's_order": {"agree": 202, "disagree": 7, "too_close_to_tell": 22}, "mean_difference": 0.211, "mean_absolute_difference_as_percent_of_the_mean_size": 26.8, "mean_absolute_difference_in_changes_between_members_as_percent_of_their_mean_size": 30.8}}}, {"quantity": "the acceptor level, at which it turns negative, in eV above the valence-band top", "methods_and_checks": ["Each member is one guest atom in a supercell at one k-point, corrected for the cell's size, and usually by a larger cell in r²SCAN, which in narrow gaps has four. With VASP its structures were searched for in PBEsol and relaxed in r²SCAN, with rVV10 where that is named. The hybrids HSE06 and DD-RSH-CAM, in our DFT code, start mainly from those and from each other's, and r²SCAN's levels are set against HSE06's band edges, so the three aren't independent. Spin–orbit coupling is left out. Where an element has several sites, members may be on different ones. A value that isn't settled is left out, and the members' own records have further doubts. On 104 measured levels r²SCAN was 14% of the gap off on average, which passed our mark. It missed on 3d metals on a site and in Ge. On 105 measured levels HSE06 was 13% of the gap off on average, which passed our mark. It missed on 3d metals on a site, on interstitials and in Ge. On 98 measured levels DD-RSH-CAM was 16% of the gap off on average, which passed our mark. It missed on 3d metals on a site, on interstitials, in Ge, on single acceptors, on interstitial hydrogen and on 3d metals. The tests of the method as it's run here weren't blind: the calculation, and our rules for which values count, were refined after results on those cases had been seen, though nothing was fitted to them. In earlier blind tests against measurement, all three passed our mark on hydrogen and missed it on single donors, and r²SCAN passed it on 3d metals and missed it on single acceptors. A level in the gap is never negative, so the tally of signs says nothing here."], "members": [{"member": "Li", "note": "None is counted, though there may be one, in r²SCAN. It isn't settled in HSE06 and DD-RSH-CAM. It has no larger supercell."}, {"member": "Be", "note": "A hydrogen-like model gives it in each method.", "r²SCAN": 0.04, "HSE06": 0.04, "DD-RSH-CAM": 0.04}, {"member": "B", "note": "None was found in each method."}, {"member": "C", "r²SCAN": 1.33, "HSE06": 1.33, "DD-RSH-CAM": 1.47}, {"member": "Na", "note": "It isn't settled in r²SCAN.", "HSE06": 0.3, "DD-RSH-CAM": 0.36}, {"member": "Mg", "note": "A hydrogen-like model gives it in each method.", "r²SCAN": 0.04, "HSE06": 0.04, "DD-RSH-CAM": 0.04}, {"member": "Si", "note": "None was found in each method."}, {"member": "P", "note": "None was found in HSE06.", "r²SCAN": 1.65, "DD-RSH-CAM": 1.8}, {"member": "K", "note": "It isn't settled in r²SCAN.", "HSE06": 0.72, "DD-RSH-CAM": 0.77}, {"member": "Ca", "note": "It rests on a trapped carrier's orbital in r²SCAN.", "r²SCAN": 0.32, "HSE06": 0.2, "DD-RSH-CAM": 0.27}, {"member": "Sc", "note": "None was found in each method."}, {"member": "Ti", "r²SCAN": 1.31, "HSE06": 1.29, "DD-RSH-CAM": 1.26}, {"member": "V", "r²SCAN": 1.48, "HSE06": 1.36, "DD-RSH-CAM": 1.25}, {"member": "Cr", "r²SCAN": 0.96, "HSE06": 0.74, "DD-RSH-CAM": 0.52}, {"member": "Mn", "note": "It has no larger supercell.", "r²SCAN": 0.25, "HSE06": 0.05, "DD-RSH-CAM": 0.0}, {"member": "Fe", "r²SCAN": 0.81, "HSE06": 0.48, "DD-RSH-CAM": 0.52}, {"member": "Co", "note": "It isn't settled in HSE06 and DD-RSH-CAM. It has no larger supercell.", "r²SCAN": 0.15}, {"member": "Ni", "note": "A spread carrier makes it less sure in DD-RSH-CAM.", "r²SCAN": 0.59, "HSE06": 0.24, "DD-RSH-CAM": 0.05}, {"member": "Cu", "note": "It isn't settled in r²SCAN.", "HSE06": 0.27, "DD-RSH-CAM": 0.01}, {"member": "Zn", "note": "A hydrogen-like model gives it in each method.", "r²SCAN": 0.04, "HSE06": 0.04, "DD-RSH-CAM": 0.04}, {"member": "Ge", "note": "None was found in each method."}, {"member": "Sr", "note": "At a charge of +1 the larger supercell gave no usable energy for its lowest state.", "r²SCAN": 0.57, "HSE06": 0.53, "DD-RSH-CAM": 0.61}, {"member": "Y", "note": "None was found in each method."}, {"member": "Nb", "note": "None was found in each method."}, {"member": "Mo", "r²SCAN": 1.31, "HSE06": 1.35, "DD-RSH-CAM": 1.4}, {"member": "Ru", "r²SCAN": 1.24, "HSE06": 1.18, "DD-RSH-CAM": 1.15}, {"member": "Rh", "r²SCAN": 0.77, "HSE06": 0.72, "DD-RSH-CAM": 0.6}, {"member": "Pd", "r²SCAN": 0.74, "HSE06": 0.7, "DD-RSH-CAM": 0.71}, {"member": "Ag", "r²SCAN": 0.45, "HSE06": 0.41, "DD-RSH-CAM": 0.47}, {"member": "Cd", "note": "It is probably shallower than is given in r²SCAN. A spread carrier makes it less sure in HSE06 and DD-RSH-CAM.", "r²SCAN": 0.14, "HSE06": 0.23, "DD-RSH-CAM": 0.3}, {"member": "In", "note": "None was found in each method."}, {"member": "Sn", "note": "None was found in each method."}, {"member": "Sb", "note": "None was found in r²SCAN and HSE06.", "DD-RSH-CAM": 1.82}, {"member": "Ba", "r²SCAN": 0.76, "HSE06": 0.67, "DD-RSH-CAM": 0.75}, {"member": "Ce", "note": "None was found in each method."}, {"member": "Gd", "note": "None was found in each method. Its 4f electrons are held in the core."}, {"member": "Er", "note": "None was found in each method. Its 4f electrons are held in the core."}, {"member": "Hf", "note": "None was found in each method."}, {"member": "Ta", "note": "None was found in each method."}, {"member": "W", "r²SCAN": 1.37, "HSE06": 1.45, "DD-RSH-CAM": 1.49}, {"member": "Re", "r²SCAN": 1.63, "HSE06": 1.66, "DD-RSH-CAM": 1.7}, {"member": "Pt", "r²SCAN": 0.85, "HSE06": 0.8, "DD-RSH-CAM": 0.84}, {"member": "Au", "note": "It has no larger supercell.", "r²SCAN": 0.48, "HSE06": 0.44, "DD-RSH-CAM": 0.48}, {"member": "Pb", "note": "None was found in r²SCAN and HSE06.", "DD-RSH-CAM": 1.75}, {"member": "Bi", "note": "None was found in each method."}], "agreement": {"margin": 0.05, "all methods": {"on_each_member's_sign": {"agree": 21, "disagree": 0, "too_close_to_tell": 6}, "on_each_pair's_order": {"agree": 290, "disagree": 16, "too_close_to_tell": 42}}, "HSE06 against DD-RSH-CAM": {"on_each_member's_sign": {"agree": 20, "disagree": 0, "too_close_to_tell": 6}, "on_each_pair's_order": {"agree": 279, "disagree": 3, "too_close_to_tell": 43}, "mean_difference": 0.00538, "mean_absolute_difference_as_percent_of_the_mean_size": 11.0, "mean_absolute_difference_in_changes_between_members_as_percent_of_their_mean_size": 17.4}, "r²SCAN against DD-RSH-CAM": {"on_each_member's_sign": {"agree": 19, "disagree": 0, "too_close_to_tell": 5}, "on_each_pair's_order": {"agree": 230, "disagree": 15, "too_close_to_tell": 31}, "mean_difference": 0.0571, "mean_absolute_difference_as_percent_of_the_mean_size": 16.6, "mean_absolute_difference_in_changes_between_members_as_percent_of_their_mean_size": 29.4}}}, {"quantity": "formation energy from the elements at 0 K, with the Fermi level in mid-gap, in eV", "methods_and_checks": ["The guest comes from its element at 0 K, and any atom that it replaces returns to its own, so no compound limits their chemical potentials. The Fermi level is in the middle of HSE06's gap, and each method has its own lowest charge there. The elements have r²SCAN's structures and magnetic orders in each method, but for weak moments and moves worth under 0.05 eV, and any change that r²SCAN found in a larger supercell is added in each. Unless it's noted otherwise, the r²SCAN and rev-vdW-DF2 values are VASP's, shifted by our DFT code's difference from it on single points in r²SCAN. The HSE06 value comes from the same code and supercells as its levels, with no dispersion forces. The rev-vdW-DF2 value comes from single points in VASP on r²SCAN's structures and spins, at each charge within 0.5 eV of the lowest in r²SCAN. HSE06's and rev-vdW-DF2's formation energies haven't been checked against measurements."], "members": [{"member": "Li", "note": "It has no larger supercell.", "r²SCAN": 1.08, "HSE06": 1.26, "rev-vdW-DF2": 0.91}, {"member": "Be", "r²SCAN": 0.64, "HSE06": 0.66, "rev-vdW-DF2": 0.41}, {"member": "B", "r²SCAN": 2.01, "HSE06": 1.98, "rev-vdW-DF2": 1.64}, {"member": "C", "r²SCAN": 5.2, "HSE06": 5.18, "rev-vdW-DF2": 4.53}, {"member": "Na", "r²SCAN": 2.38, "HSE06": 2.68, "rev-vdW-DF2": 2.43}, {"member": "Mg", "r²SCAN": 0.29, "HSE06": 0.44, "rev-vdW-DF2": 0.36}, {"member": "Si", "r²SCAN": 1.33, "HSE06": 1.28, "rev-vdW-DF2": 1.19}, {"member": "P", "r²SCAN": 3.06, "HSE06": 3.09, "rev-vdW-DF2": 2.71}, {"member": "K", "note": "The charge in mid-gap is −1 in r²SCAN, −2 in HSE06.", "r²SCAN": 3.56, "HSE06": 3.93}, {"member": "Ca", "r²SCAN": 0.66, "HSE06": 0.89, "rev-vdW-DF2": 0.81}, {"member": "Sc", "note": "HSE06's value rests on elemental Sc, and a hybrid is poorly suited to a metal with partly filled d bands.", "r²SCAN": -0.3, "HSE06": -0.27, "rev-vdW-DF2": -0.04}, {"member": "Ti", "note": "The charge in mid-gap is 0 in r²SCAN, 0 in HSE06, +1 in rev-vdW-DF2. HSE06's value rests on elemental Ti, and a hybrid is poorly suited to a metal with partly filled d bands.", "r²SCAN": 0.82, "HSE06": 0.65, "rev-vdW-DF2": 1.11}, {"member": "V", "note": "HSE06's value rests on elemental V, and a hybrid is poorly suited to a metal with partly filled d bands.", "r²SCAN": 1.09, "HSE06": 0.58, "rev-vdW-DF2": 1.65}, {"member": "Cr", "note": "The charge in mid-gap is 0 in r²SCAN, −1 in HSE06, 0 in rev-vdW-DF2. HSE06's value rests on elemental Cr, and a hybrid is poorly suited to a magnetic metal.", "r²SCAN": 1.87, "HSE06": 1.74, "rev-vdW-DF2": 2.18}, {"member": "Mn", "note": "HSE06's value rests on elemental Mn, and a hybrid is poorly suited to a magnetic metal. It has no larger supercell.", "r²SCAN": 0.82, "HSE06": 0.33, "rev-vdW-DF2": 1.51}, {"member": "Fe", "note": "HSE06's value rests on elemental Fe, and a hybrid is poorly suited to a magnetic metal.", "r²SCAN": 1.92, "HSE06": 1.28, "rev-vdW-DF2": 2.15}, {"member": "Co", "note": "It has no larger supercell.", "r²SCAN": 1.69, "rev-vdW-DF2": 1.99}, {"member": "Ni", "note": "HSE06's value rests on elemental Ni, and a hybrid is poorly suited to a magnetic metal.", "r²SCAN": 1.83, "HSE06": 1.37, "rev-vdW-DF2": 1.87}, {"member": "Cu", "note": "The charge in mid-gap is −1 in r²SCAN, −2 in HSE06.", "r²SCAN": 1.96, "HSE06": 1.99}, {"member": "Zn", "r²SCAN": 0.64, "HSE06": 0.69, "rev-vdW-DF2": 0.62}, {"member": "Ge", "r²SCAN": 1.47, "HSE06": 1.41, "rev-vdW-DF2": 1.3}, {"member": "Sr", "note": "At a charge of +1 the larger supercell gave no usable energy for its lowest state.", "r²SCAN": 1.47, "HSE06": 1.66, "rev-vdW-DF2": 1.62}, {"member": "Y", "note": "HSE06's value rests on elemental Y, and a hybrid is poorly suited to a metal with partly filled d bands.", "r²SCAN": -0.03, "HSE06": 0.04, "rev-vdW-DF2": 0.31}, {"member": "Nb", "note": "HSE06's value rests on elemental Nb, and a hybrid is poorly suited to a metal with partly filled d bands.", "r²SCAN": 2.02, "HSE06": 2.04, "rev-vdW-DF2": 2.51}, {"member": "Mo", "note": "The charge in mid-gap is +1 in r²SCAN, +1 in HSE06, 0 in rev-vdW-DF2. HSE06's value rests on elemental Mo, and a hybrid is poorly suited to a metal with partly filled d bands.", "r²SCAN": 2.94, "HSE06": 3.05, "rev-vdW-DF2": 3.25}, {"member": "Ru", "note": "The charge in mid-gap is 0 in r²SCAN, 0 in HSE06, +1 in rev-vdW-DF2. HSE06's value rests on elemental Ru, and a hybrid is poorly suited to a metal with partly filled d bands.", "r²SCAN": 2.61, "HSE06": 2.39, "rev-vdW-DF2": 2.62}, {"member": "Rh", "note": "The charge in mid-gap is −1 in r²SCAN, −1 in HSE06, 0 in rev-vdW-DF2. HSE06's value rests on elemental Rh, and a hybrid is poorly suited to a metal with partly filled d bands.", "r²SCAN": 2.28, "HSE06": 1.96, "rev-vdW-DF2": 2.21}, {"member": "Pd", "note": "The charge in mid-gap is −1 in r²SCAN, −1 in HSE06, 0 in rev-vdW-DF2. HSE06's value rests on elemental Pd, and a hybrid is poorly suited to a metal with partly filled d bands.", "r²SCAN": 2.37, "HSE06": 2.2, "rev-vdW-DF2": 2.23}, {"member": "Ag", "note": "The charge in mid-gap is −1 in r²SCAN, −2 in HSE06, −1 in rev-vdW-DF2.", "r²SCAN": 2.66, "HSE06": 2.7, "rev-vdW-DF2": 2.48}, {"member": "Cd", "r²SCAN": 1.21, "HSE06": 1.3, "rev-vdW-DF2": 1.29}, {"member": "In", "r²SCAN": 0.64, "HSE06": 0.73, "rev-vdW-DF2": 0.87}, {"member": "Sn", "r²SCAN": 1.37, "HSE06": 1.35, "rev-vdW-DF2": 1.34}, {"member": "Sb", "note": "The charge in mid-gap is +1 in r²SCAN, +2 in HSE06, +1 in rev-vdW-DF2.", "r²SCAN": 2.9, "HSE06": 2.85, "rev-vdW-DF2": 2.78}, {"member": "Ba", "r²SCAN": 2.0, "HSE06": 2.16, "rev-vdW-DF2": 1.92}, {"member": "Ce", "note": "HSE06's value rests on elemental Ce, and a hybrid is poorly suited to a metal with partly filled d bands.", "r²SCAN": 0.63, "HSE06": -0.11, "rev-vdW-DF2": 1.15}, {"member": "Gd", "note": "The 4f electrons of Gd are held in the core, in the metal too, which may move all these values alike by some tenths of an eV. Its 4f electrons are held in the core.", "r²SCAN": 0.1, "HSE06": 0.18, "rev-vdW-DF2": 0.51}, {"member": "Er", "note": "The 4f electrons of Er are held in the core, in the metal too, which may move all these values alike by some tenths of an eV. Its 4f electrons are held in the core.", "r²SCAN": -0.05, "HSE06": 0.04, "rev-vdW-DF2": 0.35}, {"member": "Hf", "note": "HSE06's value rests on elemental Hf, and a hybrid is poorly suited to a metal with partly filled d bands.", "r²SCAN": 0.97, "HSE06": 1.06, "rev-vdW-DF2": 1.25}, {"member": "Ta", "note": "HSE06's value rests on elemental Ta, and a hybrid is poorly suited to a metal with partly filled d bands.", "r²SCAN": 2.6, "HSE06": 2.67, "rev-vdW-DF2": 3.0}, {"member": "W", "note": "HSE06's value rests on elemental W, and a hybrid is poorly suited to a metal with partly filled d bands.", "r²SCAN": 3.72, "HSE06": 3.88, "rev-vdW-DF2": 3.92}, {"member": "Re", "note": "HSE06's value rests on elemental Re, and a hybrid is poorly suited to a metal with partly filled d bands.", "r²SCAN": 3.44, "HSE06": 3.47, "rev-vdW-DF2": 3.52}, {"member": "Pt", "note": "The charge in mid-gap is 0 in r²SCAN, −1 in HSE06, −1 in rev-vdW-DF2. HSE06's value rests on elemental Pt, and a hybrid is poorly suited to a metal with partly filled d bands.", "r²SCAN": 2.38, "HSE06": 2.24, "rev-vdW-DF2": 2.21}, {"member": "Au", "note": "The charge in mid-gap is −1 in r²SCAN, −2 in HSE06, −1 in rev-vdW-DF2. It has no larger supercell.", "r²SCAN": 2.55, "HSE06": 2.62, "rev-vdW-DF2": 2.4}, {"member": "Pb", "r²SCAN": 2.03, "HSE06": 2.09, "rev-vdW-DF2": 2.14}, {"member": "Bi", "r²SCAN": 2.94, "HSE06": 3.0, "rev-vdW-DF2": 2.85}], "agreement": {"margin": 0.1, "all methods": {"on_each_member's_sign": {"agree": 40, "disagree": 1, "too_close_to_tell": 4}, "on_each_pair's_order": {"agree": 827, "disagree": 59, "too_close_to_tell": 102}}, "HSE06 against r²SCAN": {"on_each_member's_sign": {"agree": 40, "disagree": 1, "too_close_to_tell": 3}, "on_each_pair's_order": {"agree": 846, "disagree": 20, "too_close_to_tell": 80}, "mean_difference": -0.0307, "mean_absolute_difference_as_percent_of_the_mean_size": 9.0, "mean_absolute_difference_in_changes_between_members_as_percent_of_their_mean_size": 18.5}, "rev-vdW-DF2 against r²SCAN": {"on_each_member's_sign": {"agree": 39, "disagree": 0, "too_close_to_tell": 4}, "on_each_pair's_order": {"agree": 790, "disagree": 28, "too_close_to_tell": 85}, "mean_difference": 0.0886, "mean_absolute_difference_as_percent_of_the_mean_size": 13.5, "mean_absolute_difference_in_changes_between_members_as_percent_of_their_mean_size": 24.6}}}, {"quantity": "its charge with the Fermi level in mid-gap", "methods_and_checks": ["Each member is one guest atom in a supercell at one k-point, corrected for the cell's size, and usually by a larger cell in r²SCAN, which in narrow gaps has four. With VASP its structures were searched for in PBEsol and relaxed in r²SCAN, with rVV10 where that is named. The hybrids HSE06 and DD-RSH-CAM, in our DFT code, start mainly from those and from each other's, and r²SCAN's levels are set against HSE06's band edges, so the three aren't independent. Spin–orbit coupling is left out. Where an element has several sites, members may be on different ones. A value that isn't settled is left out, and the members' own records have further doubts. On 104 measured levels r²SCAN was 14% of the gap off on average, which passed our mark. It missed on 3d metals on a site and in Ge. On 105 measured levels HSE06 was 13% of the gap off on average, which passed our mark. It missed on 3d metals on a site, on interstitials and in Ge. On 98 measured levels DD-RSH-CAM was 16% of the gap off on average, which passed our mark. It missed on 3d metals on a site, on interstitials, in Ge, on single acceptors, on interstitial hydrogen and on 3d metals. The tests of the method as it's run here weren't blind: the calculation, and our rules for which values count, were refined after results on those cases had been seen, though nothing was fitted to them. In earlier blind tests against measurement, all three passed our mark on hydrogen and missed it on single donors, and r²SCAN passed it on 3d metals and missed it on single acceptors. In the tallies, a charge of 0 or two equal charges count as too close to tell."], "members": [{"member": "Li", "note": "It has no larger supercell.", "r²SCAN": -2.0, "HSE06": -2.0, "DD-RSH-CAM": -2.0}, {"member": "Be", "r²SCAN": -1.0, "HSE06": -1.0, "DD-RSH-CAM": -1.0}, {"member": "B", "r²SCAN": 0.0, "HSE06": 0.0, "DD-RSH-CAM": 0.0}, {"member": "C", "r²SCAN": 1.0, "HSE06": 1.0, "DD-RSH-CAM": 1.0}, {"member": "Na", "r²SCAN": -2.0, "HSE06": -2.0, "DD-RSH-CAM": -2.0}, {"member": "Mg", "r²SCAN": -1.0, "HSE06": -1.0, "DD-RSH-CAM": -1.0}, {"member": "Si", "r²SCAN": 1.0, "HSE06": 1.0, "DD-RSH-CAM": 1.0}, {"member": "P", "r²SCAN": 1.0, "HSE06": 1.0, "DD-RSH-CAM": 1.0}, {"member": "K", "r²SCAN": -1.0, "HSE06": -2.0, "DD-RSH-CAM": -2.0}, {"member": "Ca", "r²SCAN": -1.0, "HSE06": -1.0, "DD-RSH-CAM": -1.0}, {"member": "Sc", "r²SCAN": 0.0, "HSE06": 0.0, "DD-RSH-CAM": 0.0}, {"member": "Ti", "r²SCAN": 0.0, "HSE06": 0.0, "DD-RSH-CAM": 0.0}, {"member": "V", "r²SCAN": 0.0, "HSE06": 0.0, "DD-RSH-CAM": 0.0}, {"member": "Cr", "r²SCAN": 0.0, "HSE06": -1.0, "DD-RSH-CAM": -1.0}, {"member": "Mn", "note": "It has no larger supercell.", "r²SCAN": -1.0, "HSE06": -1.0, "DD-RSH-CAM": -1.0}, {"member": "Fe", "r²SCAN": -1.0, "HSE06": -1.0, "DD-RSH-CAM": -1.0}, {"member": "Co", "note": "It has no larger supercell.", "r²SCAN": -1.0}, {"member": "Ni", "r²SCAN": -1.0, "HSE06": -1.0, "DD-RSH-CAM": -1.0}, {"member": "Cu", "r²SCAN": -1.0, "HSE06": -2.0, "DD-RSH-CAM": -1.0}, {"member": "Zn", "r²SCAN": -1.0, "HSE06": -1.0, "DD-RSH-CAM": -1.0}, {"member": "Ge", "r²SCAN": 1.0, "HSE06": 1.0, "DD-RSH-CAM": 1.0}, {"member": "Sr", "note": "At a charge of +1 the larger supercell gave no usable energy for its lowest state.", "r²SCAN": -1.0, "HSE06": -1.0, "DD-RSH-CAM": -1.0}, {"member": "Y", "r²SCAN": 0.0, "HSE06": 0.0, "DD-RSH-CAM": 0.0}, {"member": "Nb", "r²SCAN": 0.0, "HSE06": 0.0, "DD-RSH-CAM": 0.0}, {"member": "Mo", "r²SCAN": 1.0, "HSE06": 1.0, "DD-RSH-CAM": 0.0}, {"member": "Ru", "r²SCAN": 0.0, "HSE06": 0.0, "DD-RSH-CAM": 0.0}, {"member": "Rh", "r²SCAN": -1.0, "HSE06": -1.0, "DD-RSH-CAM": -1.0}, {"member": "Pd", "r²SCAN": -1.0, "HSE06": -1.0, "DD-RSH-CAM": -1.0}, {"member": "Ag", "r²SCAN": -1.0, "HSE06": -2.0, "DD-RSH-CAM": -2.0}, {"member": "Cd", "r²SCAN": -1.0, "HSE06": -1.0, "DD-RSH-CAM": -1.0}, {"member": "In", "r²SCAN": 0.0, "HSE06": 0.0, "DD-RSH-CAM": 0.0}, {"member": "Sn", "r²SCAN": 1.0, "HSE06": 1.0, "DD-RSH-CAM": 1.0}, {"member": "Sb", "r²SCAN": 1.0, "HSE06": 2.0, "DD-RSH-CAM": 2.0}, {"member": "Ba", "r²SCAN": -1.0, "HSE06": -1.0, "DD-RSH-CAM": -1.0}, {"member": "Ce", "r²SCAN": 0.0, "HSE06": 0.0, "DD-RSH-CAM": 0.0}, {"member": "Gd", "note": "Its 4f electrons are held in the core.", "r²SCAN": 0.0, "HSE06": 0.0, "DD-RSH-CAM": 0.0}, {"member": "Er", "note": "Its 4f electrons are held in the core.", "r²SCAN": 0.0, "HSE06": 0.0, "DD-RSH-CAM": 0.0}, {"member": "Hf", "r²SCAN": 1.0, "HSE06": 1.0, "DD-RSH-CAM": 1.0}, {"member": "Ta", "r²SCAN": 0.0, "HSE06": 0.0, "DD-RSH-CAM": 0.0}, {"member": "W", "r²SCAN": 1.0, "HSE06": 1.0, "DD-RSH-CAM": 1.0}, {"member": "Re", "r²SCAN": 0.0, "HSE06": 0.0, "DD-RSH-CAM": 0.0}, {"member": "Pt", "r²SCAN": 0.0, "HSE06": -1.0, "DD-RSH-CAM": -1.0}, {"member": "Au", "note": "It has no larger supercell.", "r²SCAN": -1.0, "HSE06": -2.0, "DD-RSH-CAM": -2.0}, {"member": "Pb", "r²SCAN": 1.0, "HSE06": 1.0, "DD-RSH-CAM": 1.0}, {"member": "Bi", "r²SCAN": 1.0, "HSE06": 1.0, "DD-RSH-CAM": 1.0}], "agreement": {"all methods": {"on_each_member's_sign": {"agree": 28, "disagree": 0, "too_close_to_tell": 16}, "on_each_pair's_order": {"agree": 618, "disagree": 0, "too_close_to_tell": 328}}, "HSE06 against r²SCAN": {"on_each_member's_sign": {"agree": 29, "disagree": 0, "too_close_to_tell": 15}, "on_each_pair's_order": {"agree": 633, "disagree": 0, "too_close_to_tell": 313}, "mean_difference": -0.114, "mean_absolute_difference_as_percent_of_the_mean_size": 22.6, "mean_absolute_difference_in_changes_between_members_as_percent_of_their_mean_size": 29.6}, "DD-RSH-CAM against r²SCAN": {"on_each_member's_sign": {"agree": 28, "disagree": 0, "too_close_to_tell": 16}, "on_each_pair's_order": {"agree": 620, "disagree": 0, "too_close_to_tell": 326}, "mean_difference": -0.114, "mean_absolute_difference_as_percent_of_the_mean_size": 22.6, "mean_absolute_difference_in_changes_between_members_as_percent_of_their_mean_size": 29.6}}}, {"quantity": "the distance from the guest to its nearest atom at that charge, in Å", "methods_and_checks": ["It is VASP's, in the first supercell, after a search in PBEsol, and wasn't checked against measurement. Each functional relaxes from the last one's structure, and stops once it's predicted to gain under 8 meV more (16 in r²SCAN, after its first step), so distances may be a few hundredths of an Å off its own minimum, or still the last one's."], "members": [{"member": "Li", "note": "It has no larger supercell.", "r²SCAN": 2.41}, {"member": "Be", "r²SCAN": 2.27}, {"member": "B", "r²SCAN": 2.15}, {"member": "C", "r²SCAN": 2.1}, {"member": "Na", "r²SCAN": 2.6}, {"member": "Mg", "r²SCAN": 2.53}, {"member": "Si", "r²SCAN": 2.39}, {"member": "P", "r²SCAN": 2.44}, {"member": "K", "r²SCAN": 2.77}, {"member": "Ca", "r²SCAN": 2.73}, {"member": "Sc", "r²SCAN": 2.58}, {"member": "Ti", "r²SCAN": 2.52}, {"member": "V", "r²SCAN": 2.47}, {"member": "Cr", "r²SCAN": 2.44}, {"member": "Mn", "note": "It has no larger supercell.", "r²SCAN": 2.49}, {"member": "Fe", "r²SCAN": 2.42}, {"member": "Co", "note": "It has no larger supercell.", "r²SCAN": 2.37}, {"member": "Ni", "r²SCAN": 2.33}, {"member": "Cu", "r²SCAN": 2.38}, {"member": "Zn", "r²SCAN": 2.42}, {"member": "Ge", "r²SCAN": 2.46}, {"member": "Sr", "note": "At a charge of +1 the larger supercell gave no usable energy for its lowest state.", "r²SCAN": 2.82}, {"member": "Y", "r²SCAN": 2.7}, {"member": "Nb", "r²SCAN": 2.55}, {"member": "Mo", "r²SCAN": 2.48}, {"member": "Ru", "r²SCAN": 2.39}, {"member": "Rh", "r²SCAN": 2.42}, {"member": "Pd", "r²SCAN": 2.43}, {"member": "Ag", "r²SCAN": 2.52}, {"member": "Cd", "r²SCAN": 2.58}, {"member": "In", "r²SCAN": 2.59}, {"member": "Sn", "r²SCAN": 2.6}, {"member": "Sb", "r²SCAN": 2.68}, {"member": "Ba", "r²SCAN": 2.96}, {"member": "Ce", "r²SCAN": 2.75}, {"member": "Gd", "note": "Its 4f electrons are held in the core.", "r²SCAN": 2.72}, {"member": "Er", "note": "Its 4f electrons are held in the core.", "r²SCAN": 2.68}, {"member": "Hf", "r²SCAN": 2.56}, {"member": "Ta", "r²SCAN": 2.53}, {"member": "W", "r²SCAN": 2.47}, {"member": "Re", "r²SCAN": 2.41}, {"member": "Pt", "r²SCAN": 2.41}, {"member": "Au", "note": "It has no larger supercell.", "r²SCAN": 2.5}, {"member": "Pb", "r²SCAN": 2.66}, {"member": "Bi", "r²SCAN": 2.74}]}]}